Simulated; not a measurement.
{"series": "The wires of OsAl (CsCl type) along [111]", "what_changes": "the diameter, and with it the cross-section's shape and any surplus element", "about": "These values are gathered from the members' own records, and the series may have further members that aren't given here. A pair of members is compared in the methods that have both. The methods disagree on it if two put it in opposite orders, each by more than any stated margin, and it's otherwise too close to tell if one is within that margin. Signs are counted likewise. A percentage is null where the mean size is within the margin. Agreement between methods doesn't show that they're right.", "quantities": [{"quantity": "the ballistic conductance per area along [111], in 1/(fΩ m²)", "methods_and_checks": [{"for": ["0.45 nm, of Al3Os3"], "about": "Plane-wave DFT in VASP, for perfect, free-standing cuts through the crystal, relaxed in r²SCAN in their shortest repeat, and scaled to each other method's lattice. PBEsol+SOC has spin–orbit coupling. Sizes are nominal. The ballistic conductance counts the open channels at 300 K, and isn't a resistivity. It hasn't been checked against measurements."}, {"for": ["0.57 nm, of Al5Os5", "0.81 nm, of Al10Os10", "0.96 nm, of Al14Os14"], "about": "Plane-wave DFT in VASP, for perfect, free-standing cuts through the crystal, relaxed in r²SCAN in their shortest repeat, and scaled to each other method's lattice. Sizes are nominal. The ballistic conductance counts the open channels at 300 K, and isn't a resistivity. It hasn't been checked against measurements."}], "members": [{"member": "0.45 nm, of Al3Os3", "note": "In r²SCAN two starts ended in different states of the spins. ", "r²SCAN": 1.99, "PBEsol": 1.99, "RPBE": 1.94, "PBEsol+SOC": 1.99}, {"member": "0.57 nm, of Al5Os5", "note": "An atom moved by 0.7 Å from the ideal cut, so this has partly rebuilt itself, and may no longer have the named faces or the crystal's packing. It has moments in r²SCAN, unlike the bulk in these runs. r²SCAN tends to overestimate a metal's moments, so they may be too large or spurious. The methods differ by over half on the largest moment, which is part of their spread.", "r²SCAN": 0.6, "PBEsol": 0.766, "RPBE": 0.645}, {"member": "0.81 nm, of Al10Os10", "note": "An atom moved by 0.7 Å from the ideal cut, so this has partly rebuilt itself, and may no longer have the named faces or the crystal's packing. It has moments in r²SCAN, unlike the bulk in these runs. r²SCAN tends to overestimate a metal's moments, so they may be too large or spurious. The methods differ by over half on the largest moment, which is part of their spread. In r²SCAN two starts ended in different states of the spins, and this is the lowest that we found. ", "r²SCAN": 0.655, "PBEsol": 0.639, "RPBE": 0.617}, {"member": "0.96 nm, of Al14Os14", "note": "It has moments in r²SCAN, unlike the bulk in these runs. r²SCAN tends to overestimate a metal's moments, so they may be too large or spurious. The methods differ by over half on the largest moment, which is part of their spread.", "r²SCAN": 0.653, "PBEsol": 0.737, "RPBE": 0.728}], "agreement": {"margin": 0.04, "all methods": {"on_each_member's_sign": {"agree": 4, "disagree": 0}, "on_each_pair's_order": {"agree": 3, "disagree": 1, "too_close_to_tell": 2}}, "PBEsol against r²SCAN": {"on_each_member's_sign": {"agree": 4, "disagree": 0}, "on_each_pair's_order": {"agree": 3, "disagree": 1, "too_close_to_tell": 2}, "mean_difference": 0.0585, "mean_absolute_difference_as_percent_of_the_mean_size": 6.8, "mean_absolute_difference_in_changes_between_members_as_percent_of_their_mean_size": 15.1}, "RPBE against r²SCAN": {"on_each_member's_sign": {"agree": 4, "disagree": 0}, "on_each_pair's_order": {"agree": 4, "disagree": 0, "too_close_to_tell": 2}, "mean_difference": 0.008, "mean_absolute_difference_as_percent_of_the_mean_size": 5.3, "mean_absolute_difference_in_changes_between_members_as_percent_of_their_mean_size": 11.0}}}, {"quantity": "the excess energy over the bulk and any surplus element, for the nominal surface, in J/m²", "methods_and_checks": [{"for": ["0.45 nm, of Al3Os3"], "about": "Plane-wave DFT in VASP, for perfect, free-standing cuts through the crystal, relaxed in r²SCAN in their shortest repeat, and scaled to each other method's lattice. PBEsol+SOC has spin–orbit coupling. Sizes are nominal. The ballistic conductance counts the open channels at 300 K, and isn't a resistivity. It hasn't been checked against measurements."}, {"for": ["0.57 nm, of Al5Os5", "0.81 nm, of Al10Os10", "0.96 nm, of Al14Os14"], "about": "Plane-wave DFT in VASP, for perfect, free-standing cuts through the crystal, relaxed in r²SCAN in their shortest repeat, and scaled to each other method's lattice. Sizes are nominal. The ballistic conductance counts the open channels at 300 K, and isn't a resistivity. It hasn't been checked against measurements."}], "members": [{"member": "0.45 nm, of Al3Os3", "note": "In r²SCAN two starts ended in different states of the spins. ", "r²SCAN": 2.67, "PBEsol": 2.72, "RPBE": 2.2}, {"member": "0.57 nm, of Al5Os5", "note": "An atom moved by 0.7 Å from the ideal cut, so this has partly rebuilt itself, and may no longer have the named faces or the crystal's packing. It has moments in r²SCAN, unlike the bulk in these runs. r²SCAN tends to overestimate a metal's moments, so they may be too large or spurious. The methods differ by over half on the largest moment, which is part of their spread.", "r²SCAN": 2.82, "PBEsol": 2.86, "RPBE": 2.35}, {"member": "0.81 nm, of Al10Os10", "note": "An atom moved by 0.7 Å from the ideal cut, so this has partly rebuilt itself, and may no longer have the named faces or the crystal's packing. It has moments in r²SCAN, unlike the bulk in these runs. r²SCAN tends to overestimate a metal's moments, so they may be too large or spurious. The methods differ by over half on the largest moment, which is part of their spread. In r²SCAN two starts ended in different states of the spins, and this is the lowest that we found. ", "r²SCAN": 2.82, "PBEsol": 2.85, "RPBE": 2.36}, {"member": "0.96 nm, of Al14Os14", "note": "It has moments in r²SCAN, unlike the bulk in these runs. r²SCAN tends to overestimate a metal's moments, so they may be too large or spurious. The methods differ by over half on the largest moment, which is part of their spread.", "r²SCAN": 2.81, "PBEsol": 2.88, "RPBE": 2.38}], "agreement": {"margin": 0.03, "all methods": {"on_each_member's_sign": {"agree": 4, "disagree": 0}, "on_each_pair's_order": {"agree": 3, "disagree": 0, "too_close_to_tell": 3}}, "PBEsol against r²SCAN": {"on_each_member's_sign": {"agree": 4, "disagree": 0}, "on_each_pair's_order": {"agree": 3, "disagree": 0, "too_close_to_tell": 3}, "mean_difference": 0.0475, "mean_absolute_difference_as_percent_of_the_mean_size": 1.7, "mean_absolute_difference_in_changes_between_members_as_percent_of_their_mean_size": 28.3}, "RPBE against r²SCAN": {"on_each_member's_sign": {"agree": 4, "disagree": 0}, "on_each_pair's_order": {"agree": 3, "disagree": 0, "too_close_to_tell": 3}, "mean_difference": -0.457, "mean_absolute_difference_as_percent_of_the_mean_size": 16.5, "mean_absolute_difference_in_changes_between_members_as_percent_of_their_mean_size": 28.3}}}]}